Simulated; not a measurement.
{"property": "nucleation of a metal on a surface: a small cluster, flat against heaped", "metal": "W", "atoms": 4, "substrate": "TiN(111), with a full layer of F in the places of the next N", "series": ["W clusters on TiN(111), with a full layer of F in the places of the next N, by the number of atoms", "Clusters of 4 atoms on TiN(111), with a full layer of F in the places of the next N, by the metal", "Clusters of 4 W atoms, by the substrate"], "slab": "The slab was cut from the bulk crystal, with 7 atomic layers, of which 4 are Ti. The lowest 3 are held at the bulk's places. A held layer of O covers its back. Its cell has 108 atoms. The full, ordered layer is an idealised ending.", "method": "Plane-wave PAW DFT, with a dipole correction, a 3×3 k-mesh and 0.15 eV of Gaussian smearing, from which the energies are extrapolated to none. r²SCAN+rVV10 (cutoff 570 eV) chose the structures. RPBE (510 eV) and PBEsol (510 eV) relaxed those again wherever they give a value, with no wider search. All are on r²SCAN+rVV10's lattice. In the DFT code each final energy had a search for lower electronic states with collinear spins, which doesn't try every magnetic order. There is no spin–orbit, zero-point or thermal term, and no vibrations were calculated. The free atom is in each method's lowest state, which needn't be the real atom's.", "search": "The learned potentials PET-MAD-S v1.6.0 and PET-OMat-S v1.0.0 (with D3) and a third one relaxed 506 random, grown and altered starts, and any that split or came within 4.3 Å of its periodic image was dropped. r²SCAN+rVV10 at 450 eV on a 2×2 k-mesh shifted off Γ began to relax 21 of their low structures, and went on with 14, of which 5 had the full settings. A potential also chose some of the relaxations' steps, but every structure here ends on DFT's own forces (at most 0.06 eV/Å, or 0.08 in the other relaxed methods).", "definitions": "A cluster is heaped if an atom sits on top of others, or stands over 1.2 Å above one and clearly further from the slab, so an upright one counts. Any other is called flat, and can be tilted, puckered or even three-dimensional. Either may be a saddle. One under which a bond of the slab has parted counts apart, as reacted. Reactions, alloying and defects weren't searched for. But for their difference, the energies are of the lower of flat and heaped, and a positive binding is a gain.", "known_errors": "This method missed our own marks against measurements. In r²SCAN+rVV10, dimers' binding on metals had a median error of 47% (0.09 eV; always guessing the measured median gives 34%), too strong in 6 of 14, with the right sign in 10 of 11 changes over 0.1 eV. Lone atoms' binding, nearly all on metals, had a median error of 26% (0.53 eV; always guessing the measured median gives 15%), too strong in 21 of 26, with the right sign in 48 of 62 changes over 0.1 eV. Whether the flat cluster of six is the lower gave the observed wetting in 50 of 59 pairs, and wrongly said 'wets' in 9 and 'does not wet' in 0, while guessing that metals alone are wetted gets 50. No nitride, silica or passivated face was among these. A search of twice the effort from another seed, on 25 random pairs of this sort, ended over 0.1 eV lower for 8 of 129 structures and as much higher for 1 (by at most 1.2 eV, or 11% of that one's binding against free atoms). It found 6 forms that the first hadn't, and missed 3. With a denser mesh (and a metal one layer thicker) or a wider sheet, the binding per atom of 12 clusters of four against free atoms moved by at most 0.09 eV (2%). Heaped less flat moved by at most 0.11 eV (10% of its mean size), but for one case whose new search missed the lowest heap, by 2.0 eV.", "doubts": ["Some of these results are doubtful; see the notes after them."], "energies_eV": {"binding per atom, against lone adatoms": {"r²SCAN+rVV10": 3.48, "RPBE": 3.59, "PBEsol": 4.45}, "binding of the last atom, against a lone adatom": {"r²SCAN+rVV10": 5.31, "RPBE": 5.05, "PBEsol": 6.24}, "energy per atom over the bulk metal": {"r²SCAN+rVV10": 4.65, "RPBE": 4.03, "PBEsol": 4.62}, "binding per atom, against free atoms": {"r²SCAN+rVV10": 3.7, "RPBE": 3.62, "PBEsol": 4.52}, "binding against two clusters, of 2 and 2 atoms": {"r²SCAN+rVV10": 6.22, "RPBE": 5.53, "PBEsol": 6.85}}, "agreement_on_the_sign": {"binding per atom, against lone adatoms": "all 3 methods agree"}, "forms_not_found": {"flat": "Of the flat structures that r²SCAN+rVV10 followed, 4 became heaped, 4 reacted with the surface and 1 didn't converge."}, "reacted_over_the_lowest_intact_in_r²SCAN+rVV10_eV": -7.31, "structures_in_r²SCAN+rVV10": {"surface_cell_ang": [[10.35, 0.0], [-5.17, 8.96]], "heaped": {"shape": "three-dimensional", "raised_atoms": 2, "distances_between_neighbours_ang": [2.29, 2.29, 2.34, 2.52, 2.54, 2.55], "each_atom's_nearest_in_the_slab_ang": ["F 2.34, F 2.37, F 2.63", "F 2.25", "F 4.01", "F 3.63"], "heights_over_the_clean_slab's_highest_atom_but_H_ang": [1.93, 2.37, 3.96, 3.58], "largest_move_of_a_slab_atom_but_H_ang": 0.47, "bader_charge_e": 0.93, "atoms'_Hirshfeld_moments_muB": [0.0, 0.0, -0.5, -0.5], "moment_of_the_cell_muB": -1.0, "work_function_eV": 3.58, "binding_within_the_cluster_lifted_off_and_frozen_eV": 13.18, "binding_of_that_frozen_cluster_to_the_slab_eV": 1.64, "distance_to_its_periodic_image_ang": 7.9, "atoms_from_its_middle_ang": ["W -1.10 0.20 -1.03", "W 1.40 0.12 -0.59", "W -0.38 0.97 1.00", "W 0.08 -1.29 0.62"], "nearest_slab_atoms_ang": ["F 2.17 0.04 -2.71", "F -2.80 0.01 -2.62", "F -0.58 1.43 -2.98", "F -0.59 -1.53 -2.94"]}, "reacted": {"shape": "planar", "distances_between_neighbours_ang": [2.49, 2.49, 2.49, 2.5, 2.86], "each_atom's_nearest_in_the_slab_ang": ["F 1.87", "F 2.02", "F 1.87", "F 1.87"], "heights_over_the_clean_slab's_highest_atom_but_H_ang": [1.11, 0.92, 1.11, 1.07], "slab_bonds_parted": {"F–Ti": 11}, "largest_move_of_a_slab_atom_but_H_ang": 2.79, "bader_charge_e": 0.35, "atoms'_Hirshfeld_moments_muB": [0.0, 0.0, 0.0, 0.0], "moment_of_the_cell_muB": 0.7, "work_function_eV": 5.59, "distance_to_its_periodic_image_ang": 6.3, "atoms_from_its_middle_ang": ["W 0.00 -1.43 0.06", "W -2.03 0.00 -0.13", "W 0.00 1.43 0.06", "W 2.04 0.00 0.02"], "nearest_slab_atoms_ang": ["F -0.03 2.66 1.47", "F -0.04 -2.66 1.47", "F 3.00 0.00 1.63", "F -4.04 0.00 0.03", "Ti -1.94 1.45 -2.23", "Ti -1.94 -1.45 -2.23", "Ti 0.52 -2.89 -2.25", "Ti 0.52 2.89 -2.25", "Ti 0.52 0.00 -2.31", "Ti 3.05 -1.41 -2.18", "Ti 3.05 1.41 -2.18", "F 2.34 3.14 -1.12", "F 2.34 -3.14 -1.12", "Ti -4.50 0.00 -2.05", "F -0.28 -4.52 -1.10", "F -0.28 4.52 -1.10", "F -2.94 3.06 -1.12", "F -2.94 -3.06 -1.12"]}}, "lone_adatom": {"binding_against_the_free_atom_eV": {"r²SCAN+rVV10": 0.23, "RPBE": 0.03, "PBEsol": 0.08}, "in_r²SCAN+rVV10": {"each_atom's_nearest_in_the_slab_ang": ["F 3.10, F 3.15"], "heights_over_the_clean_slab's_highest_atom_but_H_ang": [2.73], "largest_move_of_a_slab_atom_but_H_ang": 0.03, "bader_charge_e": 0.13, "atoms'_Hirshfeld_moments_muB": [5.7], "moment_of_the_cell_muB": 6.0, "work_function_eV": 4.22}}, "free_atom's_unpaired_electrons": {"r²SCAN+rVV10": 6.0, "RPBE": 6.0, "PBEsol": 6.0}, "bulk_metal_cohesive_energy_eV": {"r²SCAN+rVV10": 8.35, "RPBE": 7.66, "PBEsol": 9.14}, "clean_slab_in_r²SCAN+rVV10": {"work_function_eV": 4.28}, "other_runs": "Those of the lone adatom, the clean slab and the other references are in this pair's record of two atoms, and each smaller cluster's in its own.", "notes_on_the_results": {"doubts": ["With 4 W a learned potential gave a lower structure that came too near its periodic image, such as an endless chain, so a larger cell may hold a lower and longer shape.", "With 1, 2, 3 and 4 W a reacted structure lies lower in r²SCAN+rVV10, so the intact ones that the energies use are only metastable.", "1 of the promising structures' relaxations didn't converge, and could have ended lower."]}, "run_times": ["relaxations with a learned potential, and not DFT, 4 runs (112 atoms): 2 to 36 s each on one shared H100.", "search for a cluster's structures on the learned potential PET-MAD-S v1.6.0 (112 atoms): 1,794 s on 8 vCPUs (AMD EPYC).", "search for a cluster's structures on the learned potential PET-OMat-S v1.0.0 (112 atoms): 665 s on 8 vCPUs (AMD EPYC).", "r²SCAN+rVV10 points of a first look at a cluster, in the DFT code, 8 runs (112 atoms): 157 to 584 s each on 16 vCPUs (AMD EPYC, AMD EPYC 9755, Intel Xeon).", "r²SCAN+rVV10 points of a first look at a cluster (first steps chosen on PET-OMat-S v1.0.0, corrected to them), in the DFT code, 10 runs (112 atoms): 172 to 1,041 s each on 16 vCPUs (AMD EPYC 9755, Intel Xeon, Intel Xeon 6975P-C).", "r²SCAN+rVV10 points of a first look at a cluster (first steps chosen on PET-MAD-S v1.6.0, corrected to them), in the DFT code, 3 runs (112 atoms): 170 to 375 s each on 16 vCPUs (AMD EPYC, AMD EPYC 9755, Intel Xeon).", "r²SCAN+rVV10 points that relax a cluster (first steps chosen on PET-OMat-S v1.0.0, corrected to them), in the DFT code, 7 runs (112 atoms): 591 to 4,126 s each on 16 vCPUs (AMD EPYC, Intel Xeon, Intel Xeon 6975P-C).", "r²SCAN+rVV10 points that relax a cluster, in the DFT code (112 atoms): 464 s on 16 vCPUs (Intel Xeon).", "r²SCAN+rVV10 points that relax a cluster (first steps chosen on PET-MAD-S v1.6.0, corrected to them), in the DFT code (112 atoms): 348 s on 16 vCPUs (Intel Xeon).", "r²SCAN+rVV10 points that relax a cluster, with the search for lower states (first steps chosen on PET-OMat-S v1.0.0, corrected to them), in the DFT code, 2 runs (112 atoms): 2,660 to 4,373 s each on 32 vCPUs (AMD EPYC 9755).", "r²SCAN+rVV10 points that relax a cluster, with the search for lower states, in the DFT code, 5 runs (112 atoms): 1,296 to 6,024 s each on 32 vCPUs (AMD EPYC, AMD EPYC 9755, Intel Xeon).", "RPBE points that relax a cluster, with the search for lower states, in the DFT code (112 atoms): 758 s on 32 vCPUs (AMD EPYC).", "PBEsol points that relax a cluster, with the search for lower states, in the DFT code (112 atoms): 986 s on 32 vCPUs (Intel Xeon).", "r²SCAN+rVV10 single points of a cluster lifted off its slab, with the search for lower states, in the DFT code (4 atoms): 642 s on 8 vCPUs (Intel Xeon)."]}